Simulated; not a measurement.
{"material": "F-43m NiMnSb(110) on I-42d AgGaSe₂(101)", "family": "metals on semiconductors and insulators", "design": {"substrate": "AgGaSe2", "film": "NiMnSb", "fit": 1}, "method": "One abrupt interface between two stoichiometric slabs in vacuum, at 0 K, with the film strained to the substrate. Indices are on the axes of each space group's standard setting. Each crystal was relaxed beforehand in r²SCAN+rVV10 in VASP. The learned potential PET-MAD ranked its faces and endings, and with D3 chose the arrangement, and but for magnetic metals and some other magnets set the film's thinning and inner displacements and each slab's far face, which DFT holds as they are. r²SCAN+rVV10 in our DFT code (PAW, 480 eV, dipole correction) relaxed up to 6 Å on each side of the interface, and the same atoms of each slab alone, for up to three pairs of endings. The values are those of the pair with the highest work of separation less the cost of its two cuts, which is the potential's less what the bare slabs gain in DFT. Band edges are those of the unstrained bulk crystals in HSE06, plus any spin–orbit shift from r²SCAN in VASP, lined up by the atoms' potentials in each slab's middle, and followed to the interface along any field there.", "check_against_measurements": {"summary": "The barriers were compared with published measurements on 249 pairs, whatever face was measured and with a pair's two barriers related by its measured gap, and were 0.45 eV off for electrons and 0.53 for holes (root mean square), with the largest misses on wide gaps. Their differences between two substrates under one metal beat predicting none, though for electrons only narrowly without the gaps of over 5 eV, but those between two metals on one substrate didn't: they were 0.44 eV off against 0.38, though 70% of those measured at 0.2 eV or more had the right sign. The works were compared with those of 62 pairs, mostly from liquid drops on ceramics or glass and then raised by 28% (the median by which the solid metals' calculated surface energies exceed their liquids' measured surface tensions), and were 0.76 J/m² too high on average, most of all on nitrides, SiC and diamond, and their differences were worse than predicting none (1.04 against 0.54 J/m²). The dipole is unchecked. Where two metals' barriers were calculated to differ by 0.65 eV or more, the measured difference was typically a third of that, so a ranking of metals is the calculation's, and may not hold in real contacts. The 25 electron barriers that were calculated at 0.6 eV or less, with 1.5 eV or more for holes, were 0.5 eV too low on average. About a fifth of the library was added after this comparison: most of its magnets, ordered alloys and semimetals, every crystal of over 24 atoms, and those with Pr, Nd or a noble gas. Eleven electron barriers with those metals, seven of them Cr's, were then 0.77 eV off, or 0.43 without Cr on BN, which was 2.2 eV too low. Three more were stopped unfinished.", "properties": {"electron barrier": {"bar": "missed, with an error in a change of substrate of 0.63 eV, against a bar of 0.40 and 1.31 for predicting no change", "least_change_taken_as_resolved": "0.65 eV"}, "hole barrier": {"bar": "missed, with an error in a change of substrate of 0.80 eV, against a bar of 0.40 and 1.71 for predicting no change", "least_change_taken_as_resolved": "0.8 eV"}}, "failed": {"a barrier's change between two metals on one substrate": "an error of 0.44 eV, against a bar of 0.40 and 0.38 for predicting no change", "work of separation": "an error in a change of 1.04 J/m², against a bar of 0.45 and 0.54 for predicting no change"}}, "known_limit": "Against measurements of liquid metals on crystals with a gap, this method's works of separation did worse than predicting no change. They are those of ideal, clean faces, and can be many times the measured ones, above all on diamond, SiC and nitrides. Our DFT code often warns that a k-mesh, which is shifted off Γ, lacks the crystal's symmetry. For 107 bulk crystals with that warning, the HSE06 gaps were within 0.1 eV of VASP's. Its effect on the slabs is untested.", "warnings": ["r²SCAN often makes a magnetic metal's moments too large, as it may NiMnSb's.", "Nothing tests how far the two crystals would react in time, or whether this interface could be grown. Other faces, endings or oxygen contents can give very different values."], "caution": "Some of these results are doubtful; see the notes after them.", "substrate": {"formula": "AgGaSe2", "space_group": "I-42d", "lattice_lengths_A": [5.982, 5.982, 10.955], "face": "(101)", "cells_in_the_ending": 1, "outer_planes_before_relaxing": "Ag, Se at 0.7 Å, Ag at 1.3 Å, Se at 2.1 Å", "on_the_relaxed_bare_face": "each element's outermost atom lies at a depth of 0.0 Å for Se, 0.5 Å for Ag and 2.2 Å for Ga", "hse06_gap_eV": 1.39, "r2scan_rvv10_gap_without_spin_orbit_coupling_eV": 0.83, "spin_orbit_coupling_included": true, "bare_ionisation_energy_eV": 5.78, "bare_electron_affinity_eV": 4.39}, "film": {"formula": "NiMnSb", "space_group": "F-43m", "lattice_lengths_A": [5.867, 5.867, 5.867], "face": "(110)", "cells_in_the_ending": 1, "outer_planes_before_relaxing": "NiMnSb, NiMnSb at 2.1 Å", "on_the_relaxed_bare_face": "each element's outermost atom lies at a depth of 0.0 Å for Sb, 0.1 Å for Mn and 0.2 Å for Ni", "note": "The lattice lengths are the unstrained crystal's, and the bare levels the strained film's.", "bare_work_function_eV": 4.53}, "fit": "3 cells of NiMnSb(110) on 2 of AgGaSe₂(101), with [001] along [010], in 74.7 Å² and 134 atoms; the film is strained by +2.0% and +0.3% in the plane and −1.2% along its normal", "values": {"electron_barrier_eV": 0.37, "hole_barrier_eV": 1.02, "work_of_separation_J_per_m2": 1.13, "shortest_distance_across_A": 2.35, "interface_dipole_eV": -0.23}, "standard_errors": {"work_of_separation_J_per_m2": 0.06, "electron_barrier_eV": 0.04, "hole_barrier_eV": 0.04, "interface_dipole_eV": 0.14, "shortest_distance_across_A": 0.03}, "definitions": {"electron_barrier_eV": "The substrate's conduction edge less the Fermi level.", "hole_barrier_eV": "The Fermi level less the substrate's valence edge.", "work_of_separation_J_per_m2": "The energy to part the interface into two relaxed slabs, with the film still strained.", "shortest_distance_across_A": "The shortest distance between an atom of the substrate and one of the film.", "interface_dipole_eV": "How far joining raises the film's levels against the substrate's, from where a common vacuum level puts them.", "standard_errors": "Rough allowances for tied endings, a field in a slab, charge in r²SCAN's bands or a semimetal's gap on the k-mesh. They aren't statistical, and leave out the method's own error."}, "search": ["the learned potential PET-MAD, with D3's dispersion, relaxed 32 placings of 2 pairs of endings, and has a work of separation of 1.38 J/m² for this one", "AgGaSe₂ ends, before relaxing and in one cell of its face, in Ag, Se at 0.7 Å, Ag at 1.3 Å, Se at 2.1 Å", "NiMnSb ends, before relaxing and in one cell of its face, in NiMnSb, NiMnSb at 2.1 Å", "the potential has no spin, and was given Ti in place of Mn", "in the search, magnetic NiMnSb kept its bulk's structure throughout"], "other_endings": ["in the same DFT with AgGaSe₂ ending in Se, Ga at 0.5 Å, Se at 1.2 Å, Ga at 1.8 Å, which ranks 0.12 J/m² behind: electron barrier 0.45 eV, hole barrier 0.93 eV, dipole −0.52 eV and work of separation 1.01 J/m², with a bare ionisation energy of 5.99 eV for AgGaSe₂ and Ni–Se nearest across (its joined cell's furthest atom, of Ga, moved 1.29 Å; less sure, for a rearranged joined cell and the start of a reaction or of mixing)", "another pair of endings ties with the first, in this ranking or in the potential's alone, so its values could have come first"], "bonding": "shortest distance across 2.35 Å (Ni–Se, the film's atom first); contacts within 1.17 times their covalent radii and 0.7 Å of both atoms' shortest: Ni–Se 1.3 per nm² at 2.35 Å, Mn–Se 2.7 per nm² at 2.53–2.57 Å, Ni–Ag 4.0 per nm² at 2.63–2.69 Å, Mn–Ag 4.0 per nm² at 2.69–2.81 Å, Sb–Ag 5.4 per nm² at 2.77–3.29 Å", "magnetism": ["bulk NiMnSb is ferromagnetic, with 3.9 µB on Mn and 4.0 µB for each formula unit, which came lowest from 9 collinear starts in VASP's r²SCAN before it was relaxed, by 77 meV for each magnetic atom; longer and non-collinear orders weren't tried, and the real crystal's may differ", "in our DFT code's spheres, which differ from VASP's, its magnetic atoms nearest the interface have 3.9 to 4.0 µB on Mn, against 4.0 µB on Mn at the bare face; inside the slab they have 3.9 µB on Mn", "with spins started as in the bulk, the joined cell has 73.5 µB, and its parts 73.8"], "moments_of_the_structures_atoms_bohr_magnetons": [-0.0, -0.0, -0.0, 0.0, -0.0, -0.0, -0.0, -0.0, -0.0, -0.0, -0.0, 0.0, -0.0, -0.0, -0.0, -0.0, -0.0, -0.0, -0.0, -0.0, -0.0, -0.0, -0.0, -0.0, 0.0, -0.0, -0.0, -0.0, -0.0, -0.0, -0.0, -0.0, -0.0, -0.0, -0.0, 0.0, -0.01, 0.01, -0.03, 0.0, -0.0, -0.0, -0.0, -0.0, -0.0, -0.0, -0.0, -0.0, -0.0, -0.0, -0.0, -0.0, -0.0, -0.0, -0.0, -0.0, -0.0, 0.0, -0.0, -0.0, -0.0, -0.0, -0.0, -0.0, -0.0, -0.0, -0.0, 0.0, -0.0, -0.0, 0.0, -0.0, 0.0, 0.0, -0.0, 0.01, 0.01, -0.01, -0.0, -0.01, 4.06, 0.09, -0.11, 3.89, 0.15, -0.05, 3.88, 0.19, -0.07, 3.88, 0.18, -0.06, 3.82, 0.18, -0.05, 4.01, 0.01, -0.06, 4.06, 0.09, -0.11, 3.89, 0.15, -0.05, 3.88, 0.19, -0.07, 3.85, 0.22, -0.06, 3.81, 0.11, -0.05, 3.9, 0.15, -0.13, 4.06, 0.1, -0.11, 3.89, 0.15, -0.05, 3.89, 0.19, -0.06, 3.9, 0.19, -0.06, 3.81, 0.22, -0.04, 3.97, 0.21, -0.04], "structure": {"cell_A": [[5.982, 0.0, 0.0], [0.0, 12.482, 0.0], [0.0, 0.0, 50.4]], "symbols": "Se Ga Se Ga Se Ag Se Ag Se Ga Se Ga Se Ag Se Ag Se Ga Se Ga Se Ag Se Ag Se Ga Se Ga Se Ag Se Ag Se Ga Se Ga Se Ag Se Ag Se Ga Se Ga Se Ag Se Ag Se Ga Se Ga Se Ag Se Ag Se Ga Se Ga Se Ag Se Ag Se Ga Se Ga Se Ag Se Ag Se Ga Se Ga Se Ag Se Ag Mn Ni Sb Mn Ni Sb Mn Ni Sb Mn Ni Sb Mn Ni Sb Mn Ni Sb Mn Ni Sb Mn Ni Sb Mn Ni Sb Mn Ni Sb Mn Ni Sb Mn Ni Sb Mn Ni Sb Mn Ni Sb Mn Ni Sb Mn Ni Sb Mn Ni Sb Mn Ni Sb", "substrate_atoms": 80, "positions_from_the_learned_potential_A": [[4.58, 3.97, 6.67], [5.63, 5.73, 7.76], [1.62, 1.6, 7.49], [2.99, 3.38, 8.35], [1.63, 5.36, 8.97], [0.16, 1.22, 9.65], [4.27, 2.93, 10.37], [5.98, 4.85, 10.99], [1.5, 0.62, 11.84], [2.99, 2.45, 12.34], [1.68, 4.37, 12.99], [5.98, 0.05, 13.65], [4.49, 1.88, 14.14], [5.98, 3.88, 14.96], [4.3, 5.8, 15.62], [2.99, 1.48, 16.27], [1.5, 3.49, 17.09], [2.99, 5.32, 17.59], [4.67, 0.99, 18.24], [5.98, 2.91, 18.9], [4.49, 4.74, 19.39], [2.99, 0.51, 20.21], [1.31, 2.43, 20.87], [2.99, 4.34, 21.52], [4.49, 0.11, 22.34], [5.98, 1.94, 22.84], [4.67, 3.86, 23.49], [5.98, 5.78, 24.15], [1.5, 1.37, 24.64], [2.99, 3.37, 25.46], [1.31, 5.29, 26.12], [0.04, 0.97, 26.82], [4.51, 2.97, 27.66], [0.05, 4.8, 28.1], [1.72, 0.58, 28.91], [3.25, 2.39, 29.64], [1.62, 4.3, 29.92], [0.89, 12.07, 31.18], [4.98, 1.66, 31.46], [5.9, 5.26, 31.7], [1.59, 10.21, 6.67], [2.64, 11.97, 7.76], [4.61, 7.84, 7.49], [0.0, 9.62, 8.35], [4.63, 11.6, 8.97], [3.15, 7.46, 9.65], [1.28, 9.18, 10.37], [2.99, 11.09, 10.99], [4.49, 6.86, 11.84], [5.98, 8.69, 12.34], [4.67, 10.61, 12.99], [2.99, 6.29, 13.65], [1.5, 8.12, 14.14], [2.99, 10.12, 14.96], [1.31, 12.04, 15.62], [5.98, 7.72, 16.27], [4.49, 9.73, 17.09], [5.98, 11.56, 17.59], [1.68, 7.23, 18.24], [2.99, 9.15, 18.9], [1.5, 10.98, 19.39], [5.98, 6.75, 20.21], [4.3, 8.67, 20.87], [5.98, 10.59, 21.52], [1.5, 6.35, 22.34], [2.99, 8.18, 22.84], [1.68, 10.1, 23.49], [2.99, 12.02, 24.15], [4.49, 7.61, 24.64], [5.98, 9.62, 25.46], [4.3, 11.53, 26.12], [2.87, 7.29, 26.65], [1.49, 9.28, 27.59], [2.95, 11.17, 28.05], [4.49, 6.66, 28.62], [5.69, 8.69, 29.1], [4.54, 10.68, 29.81], [3.3, 6.18, 30.97], [0.58, 8.03, 31.21], [2.78, 9.37, 31.12], [2.46, 1.16, 43.73], [0.97, 11.56, 43.73], [5.45, 1.16, 43.73], [5.45, 11.56, 41.68], [3.96, 1.16, 41.68], [2.46, 11.56, 41.68], [2.46, 1.16, 39.63], [0.97, 11.56, 39.63], [5.45, 1.16, 39.63], [5.45, 11.56, 37.58], [3.96, 1.16, 37.58], [2.46, 11.56, 37.58], [2.46, 1.16, 35.54], [0.97, 11.56, 35.54], [5.45, 1.16, 35.54], [5.45, 11.56, 33.49], [3.96, 1.16, 33.49], [2.46, 11.56, 33.49], [2.46, 5.32, 43.73], [0.97, 3.24, 43.73], [5.45, 5.32, 43.73], [5.45, 3.24, 41.68], [3.96, 5.32, 41.68], [2.46, 3.24, 41.68], [2.46, 5.32, 39.63], [0.97, 3.24, 39.63], [5.45, 5.32, 39.63], [5.45, 3.24, 37.58], [3.96, 5.32, 37.58], [2.46, 3.24, 37.58], [2.46, 5.32, 35.54], [0.97, 3.24, 35.54], [5.45, 5.32, 35.54], [5.45, 3.24, 33.49], [3.96, 5.32, 33.49], [2.46, 3.24, 33.49], [2.46, 9.48, 43.73], [0.97, 7.4, 43.73], [5.45, 9.48, 43.73], [5.45, 7.4, 41.68], [3.96, 9.48, 41.68], [2.46, 7.4, 41.68], [2.46, 9.48, 39.63], [0.97, 7.4, 39.63], [5.45, 9.48, 39.63], [5.45, 7.4, 37.58], [3.96, 9.48, 37.58], [2.46, 7.4, 37.58], [2.46, 9.48, 35.54], [0.97, 7.4, 35.54], [5.45, 9.48, 35.54], [5.45, 7.4, 33.49], [3.96, 9.48, 33.49], [2.46, 7.4, 33.49]], "relaxed_positions_A": [[4.58, 3.97, 6.67], [5.63, 5.73, 7.76], [1.62, 1.6, 7.49], [2.99, 3.38, 8.35], [1.63, 5.36, 8.97], [0.16, 1.22, 9.65], [4.27, 2.93, 10.37], [5.98, 4.85, 10.99], [1.5, 0.62, 11.84], [2.99, 2.45, 12.34], [1.68, 4.37, 12.99], [5.98, 0.05, 13.65], [4.49, 1.88, 14.14], [5.98, 3.88, 14.96], [4.3, 5.8, 15.62], [2.99, 1.48, 16.27], [1.5, 3.49, 17.09], [2.99, 5.32, 17.59], [4.67, 0.99, 18.24], [5.98, 2.91, 18.9], [4.49, 4.74, 19.39], [2.99, 0.51, 20.21], [1.31, 2.43, 20.87], [2.99, 4.34, 21.52], [4.49, 0.11, 22.34], [5.98, 1.94, 22.84], [4.67, 3.86, 23.49], [5.98, 5.78, 24.15], [1.5, 1.37, 24.64], [2.99, 3.37, 25.46], [1.31, 5.29, 26.12], [0.06, 0.96, 26.84], [4.51, 2.95, 27.62], [0.06, 4.75, 28.11], [1.73, 0.54, 28.88], [3.25, 2.36, 29.61], [1.65, 4.28, 29.89], [0.81, 12.08, 31.17], [4.87, 1.66, 31.37], [5.89, 5.24, 31.68], [1.59, 10.21, 6.67], [2.64, 11.97, 7.76], [4.61, 7.84, 7.49], [0.0, 9.62, 8.35], [4.63, 11.6, 8.97], [3.15, 7.46, 9.65], [1.28, 9.18, 10.37], [2.99, 11.09, 10.99], [4.49, 6.86, 11.84], [5.98, 8.69, 12.34], [4.67, 10.61, 12.99], [2.99, 6.29, 13.65], [1.5, 8.12, 14.14], [2.99, 10.12, 14.96], [1.31, 12.04, 15.62], [5.98, 7.72, 16.27], [4.49, 9.73, 17.09], [5.98, 11.56, 17.59], [1.68, 7.23, 18.24], [2.99, 9.15, 18.9], [1.5, 10.98, 19.39], [5.98, 6.75, 20.21], [4.3, 8.67, 20.87], [5.98, 10.59, 21.52], [1.5, 6.35, 22.34], [2.99, 8.18, 22.84], [1.68, 10.1, 23.49], [2.99, 12.02, 24.15], [4.49, 7.61, 24.64], [5.98, 9.62, 25.46], [4.3, 11.53, 26.12], [2.94, 7.23, 26.72], [1.52, 9.24, 27.57], [2.97, 11.13, 28.08], [4.55, 6.62, 28.7], [5.81, 8.61, 29.18], [4.59, 10.59, 29.81], [3.27, 6.2, 31.09], [0.77, 7.98, 31.28], [2.73, 9.65, 31.29], [2.45, 1.16, 43.72], [0.95, 11.56, 43.72], [5.44, 1.16, 43.72], [5.44, 11.56, 41.68], [3.95, 1.16, 41.68], [2.45, 11.56, 41.68], [2.45, 1.16, 39.63], [0.95, 11.56, 39.63], [5.44, 1.16, 39.63], [5.43, 11.57, 37.55], [3.94, 1.16, 37.57], [2.46, 11.58, 37.56], [2.43, 1.18, 35.48], [0.93, 11.59, 35.5], [5.41, 1.18, 35.5], [5.35, 11.6, 33.48], [3.89, 1.19, 33.45], [2.39, 11.62, 33.4], [2.45, 5.32, 43.72], [0.95, 3.24, 43.72], [5.44, 5.32, 43.72], [5.44, 3.24, 41.68], [3.95, 5.32, 41.68], [2.45, 3.24, 41.68], [2.45, 5.32, 39.63], [0.95, 3.24, 39.63], [5.44, 5.32, 39.63], [5.41, 3.24, 37.58], [3.95, 5.31, 37.58], [2.45, 3.23, 37.57], [2.45, 5.26, 35.54], [0.91, 3.23, 35.55], [5.47, 5.31, 35.5], [5.45, 3.19, 33.36], [4.01, 5.29, 33.51], [2.4, 3.29, 33.48], [2.45, 9.48, 43.72], [0.95, 7.4, 43.72], [5.44, 9.48, 43.72], [5.44, 7.4, 41.68], [3.95, 9.48, 41.68], [2.45, 7.4, 41.68], [2.45, 9.48, 39.63], [0.95, 7.4, 39.63], [5.44, 9.48, 39.63], [5.45, 7.4, 37.56], [3.95, 9.49, 37.57], [2.47, 7.39, 37.57], [2.42, 9.54, 35.54], [0.98, 7.38, 35.49], [5.5, 9.48, 35.52], [5.46, 7.42, 33.38], [3.92, 9.54, 33.64], [2.69, 7.37, 33.66]], "largest_force_eV_per_A": 0.066}, "notes_on_the_results": {"warnings": ["The joined cell has rearranged, moving an atom of Ag in AgGaSe₂ by 1.4 Å, and another search could end elsewhere."]}, "run_times": ["structure search with the learned potential PET-MAD and D3 (134 atoms): 273 s on 16 vCPUs (AMD EPYC).", "r²SCAN+rVV10 potentials and edges of a bulk crystal in our DFT code (8 atoms): 7 s on 16 vCPUs (Intel Xeon).", "HSE06 band edges of a bulk crystal in our DFT code (8 atoms): 15 s on 16 vCPUs (AMD EPYC).", "r²SCAN+rVV10 relaxation of a slab in our DFT code, 7 runs (54 to 134 atoms): 58 to 4,162 s each on 16 vCPUs (AMD EPYC, Intel Xeon).", "r²SCAN+rVV10 single point of a slab in our DFT code, 2 runs (134 atoms): 388 to 809 s each on 60 vCPUs (Intel Xeon).", "r²SCAN+rVV10 single point of a slab in our DFT code, 3 runs (54 to 80 atoms): 82 to 239 s each on 16 vCPUs (AMD EPYC, Intel Xeon)."]}